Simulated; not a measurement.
{"property": "how strain changes a point defect's energies", "host": "β-Ga2O3", "formula": "Ga2O3", "defect": "Al on a site of Ga paired with Mg on a site of Ga", "symbol": "Al_Ga–Mg_Ga", "method": "Plane-wave PAW DFT, in a supercell of 170 sites with one k-point away from Γ, Gaussian smearing of 0.01 eV and no symmetry, at 0 K and without vibrations, dispersion or spin–orbit coupling. Each charge starts from its own lowest site, structure and spin, which a search of many sites, rebonded shapes and random moves had found in r²SCAN and HSE06, without strain and with an older build. HSE06 relaxed the atoms to 0.005 eV/Å without strain, and to 0.01 at each strain of the series. DD-r²SCAN, r²SCAN and HSEsol each moved the atoms again, without strain. Each method has its own lattice and elastic constants, and its cutoff's middle is 510 eV in HSE06, 570 eV in DD-r²SCAN, 570 eV in r²SCAN and 570 eV in HSEsol. DD-r²SCAN is a dielectric-dependent global hybrid on r²SCAN, whose 26.5% of exact exchange is the inverse of r²SCAN's optical permittivity. G₀W₀ gives only the slope of the host's gap, on r²SCAN's orbitals and lattice and among 4×2×2 k-points, and warned that its gap or screening isn't converged. Each relaxed cell was searched for lower electronic states, with an open shell's net spin held. A strained one starts from the unstrained structure and magnetic order, so another form may come lower under strain. Dipoles come from the stress less the perfect supercell's, averaged over the defect's own symmetry. Charged formation energies have Kumagai and Oba's correction, with r²SCAN's static permittivity and its slope in the strain. Their dipoles take the band edge's own slope, in place of the program's estimated offset.", "known_error": "Against measurements, and as a share of their mean size, HSE06 missed the volumes of 12 dopants in Si, Ge, GaAs and diamond by 20% on average, the pressure shifts of 16 levels in Si, Ge, GaAs and InP by 19%, and the traceless dipoles of 6 defects in Si and diamond by 26%, with every clear sign right. Most of those levels' shifts are largely the band's own. No other host was checked, and so no oxide or nitride.", "definitions": "Strain and stress are positive in tension. The conventional cell's a lies along x and its b in the plane of x and y, and tensors are listed as xx, yy, zz, yz, xz and xy. The elastic dipole is minus the formation energy's slope in the strain, with the atoms' chemical potentials fixed. The relaxation volume is that energy's slope in the pressure, where 1 Å³ is 6.24 meV/GPa. It's the crystal's change of volume at a fixed number of sites. An atom's listed neighbours are only its nearest, and may leave out bonds that are over about a tenth longer. A charged defect's values depend on where its electrons go, and have the Fermi level tied to the valence band's top unless they name the conduction band. Where a strain splits either edge, dipoles and slopes take its mean, while the series takes the highest valence state and the lowest conduction one. Under biaxial strain the crystal is a film on the named plane with a free face, and under uniaxial stress a bar along the named direction with free sides, both by linear elasticity. The values hold only for the printed form and its copies under the host's symmetry. Any form on an unlike site or along an unlike bond wasn't strained, though it can lie close in energy and have slopes of the other sign.", "notes": ["All the methods share a supercell and k-point that needn't have the host's symmetry. Where an unpaired electron has nearly equal orbitals to choose from, that can pick one or turn the dipole.", "r²SCAN has no value for the charge +1, since its spin was shared out differently.", "r²SCAN has no value for the charge 0, since its spin was shared out differently."], "host_crystal": {"space_group": "C2/m", "a_b_c_Å": {"HSE06": [12.279, 3.042, 5.808], "DD-r²SCAN": [12.163, 3.017, 5.77], "r²SCAN": [12.256, 3.04, 5.809], "HSEsol": [12.166, 3.019, 5.764]}, "β_in_HSE06_degrees": 103.8, "volume_per_atom_Å3": {"HSE06": 10.53, "DD-r²SCAN": 10.28, "r²SCAN": 10.51, "HSEsol": 10.28}, "bulk_modulus_GPa": {"HSE06": 181, "DD-r²SCAN": 197, "r²SCAN": 181, "HSEsol": 190}, "elastic_constants_in_HSE06_GPa": {"C11": 246, "C12": 127, "C13": 135, "C15": -19, "C22": 357, "C23": 81, "C25": 14, "C33": 358, "C35": 8, "C44": 52, "C46": 18, "C55": 76, "C66": 99}, "band_gap_eV": {"HSE06": 4.19, "DD-r²SCAN": 5.74, "r²SCAN": 3.02, "HSEsol": 4.31}, "gap_under_pressure_meV_per_GPa": {"HSE06": 46.3, "DD-r²SCAN": 44.7, "r²SCAN": 45.0, "HSEsol": 44.4, "G₀W₀": 53.8}, "dipole_to_add_per_unit_charge_for_the_conduction_band_in_HSE06_eV": [8.4, 7.8, 9.0, 0.0, -0.6, 0.0]}, "states": [{"charge": 1, "net_spin_μB": 2, "structure_in_HSE06": {"point_group_within_0.04_Å": "1", "in_words": "One Mg has 6 O at 1.96 to 2.16 Å, and lies 0.18 Å from a site of Ga, which in the perfect crystal has 6 neighbours at a mean 2.00 Å. One Al has 6 O at 1.88 to 2.00 Å, and lies 0.17 Å from a site of Ga, which in the perfect crystal has 6 neighbours at a mean 2.00 Å. The largest moments, in μB, are 0.82 on O and 0.80 on O.", "nearest_atoms_Å": ["Mg -0.01 -1.56 0.02", "Al 0.01 1.56 -0.02", "O 0.33 2.95 -1.25", "O -1.81 1.43 -0.48", "O -0.14 2.96 1.27", "O 1.87 1.45 0.47", "O -0.14 0.08 1.26", "O -1.89 -1.59 -0.55", "O 0.28 0.09 -1.35", "O 1.95 -1.57 0.53", "O -0.13 -3.19 1.28", "O 0.32 -3.14 -1.39"]}, "Bader_charges_and_volumes_in_HSE06": "Mg +1.75 e and 4.5 Å³; Al +2.59 e and 3.2 Å³; the perfect host's Ga +2.01 e and 7.7 Å³; the perfect host's O -1.34 e and 12.4 Å³", "elastic_dipole_eV": {"HSE06": [0.8, 2.6, 3.2, -0.1, 1.9, 0.1], "DD-r²SCAN": [1.5, 3.4, 3.8, -0.1, 2.2, 0.0], "HSEsol": [0.8, 2.8, 3.0, -0.1, 2.1, 0.1]}, "relaxation_volume_Å3": {"HSE06": 1.8, "DD-r²SCAN": 2.2, "HSEsol": 1.7}, "relaxation_volume_with_the_Fermi_level_at_the_conduction_band_Å3": {"HSE06": 9.2, "DD-r²SCAN": 9.4, "HSEsol": 8.8}, "slopes_of_the_formation_energy": {"meV_per_%_of_biaxial_strain": {"(0 0 1)": {"HSE06": -17, "DD-r²SCAN": -28, "HSEsol": -20}}, "meV_per_%_of_strain_under_uniaxial_stress": {"[1 0 0]": {"HSE06": 4, "DD-r²SCAN": 0, "HSEsol": 2}}}}, {"charge": 0, "net_spin_μB": 1, "structure_in_HSE06": {"point_group_within_0.04_Å": "1", "in_words": "One Al has 6 O at 1.88 to 2.00 Å, and lies 0.16 Å from a site of Ga, which in the perfect crystal has 6 neighbours at a mean 2.00 Å. One Mg has 6 O at 1.98 to 2.17 Å, and lies on a site of Ga, which in the perfect crystal has 6 neighbours at a mean 2.00 Å. The largest moments, in μB, are 0.80 on O.", "nearest_atoms_Å": ["Al 0.00 -1.59 0.03", "Mg 0.00 1.59 -0.03", "O -1.82 -1.49 -0.43", "O 0.31 -2.99 -1.21", "O -0.15 -3.00 1.31", "O 1.86 -1.50 0.51", "O -0.14 -0.12 1.29", "O -1.92 1.52 -0.47", "O 0.28 -0.14 -1.31", "O 0.40 3.12 -1.28", "O 1.95 1.51 0.61", "O -0.13 3.13 1.35"]}, "Bader_charges_and_volumes_in_HSE06": "Al +2.59 e and 3.2 Å³; Mg +1.75 e and 4.6 Å³", "elastic_dipole_eV": {"HSE06": [0.2, 0.9, 0.7, -0.3, 0.8, 0.0], "DD-r²SCAN": [0.7, 1.4, 1.1, -0.4, 0.9, 0.1], "HSEsol": [0.3, 1.0, 0.7, -0.3, 1.0, 0.1]}, "relaxation_volume_Å3": {"HSE06": 0.5, "DD-r²SCAN": 0.8, "HSEsol": 0.5}, "slopes_of_the_formation_energy": {"meV_per_%_of_biaxial_strain": {"(0 0 1)": {"HSE06": -8, "DD-r²SCAN": -15, "HSEsol": -11}}, "meV_per_%_of_strain_under_uniaxial_stress": {"[1 0 0]": {"HSE06": 0, "DD-r²SCAN": -2, "HSEsol": -1}}}}, {"charge": -1, "net_spin_μB": 0, "structure_in_HSE06": {"point_group_within_0.1_Å": "1", "in_words": "One Al has 6 O at 1.83 to 2.05 Å, and lies on a site of Ga, which in the perfect crystal has 6 neighbours at a mean 2.00 Å. One Mg has 6 O at 2.00 to 2.17 Å, and lies on a site of Ga, which in the perfect crystal has 6 neighbours at a mean 2.00 Å.", "nearest_atoms_Å": ["Al 0.00 -1.50 0.01", "Mg 0.00 1.50 -0.01", "O 0.35 -0.14 -1.16", "O -1.88 -1.52 -0.31", "O 0.30 -3.00 -1.13", "O -0.16 -0.12 1.41", "O 1.86 -1.55 0.66", "O -1.96 1.52 -0.35", "O 0.39 3.11 -1.20", "O -0.17 -3.01 1.39", "O 1.94 1.52 0.74", "O -0.15 3.11 1.43"]}, "Bader_charges_and_volumes_in_HSE06": "Al +2.59 e and 3.3 Å³; Mg +1.75 e and 4.6 Å³", "elastic_dipole_eV": {"HSE06": [-0.1, -0.5, -0.8, 0.0, -0.3, 0.0], "DD-r²SCAN": [0.0, -0.3, -0.5, 0.0, -0.3, 0.0], "r²SCAN": [0.1, -0.3, -0.8, 0.0, -0.1, 0.0], "HSEsol": [0.0, -0.3, -0.6, 0.0, -0.2, 0.0]}, "relaxation_volume_Å3": {"HSE06": -0.4, "DD-r²SCAN": -0.2, "r²SCAN": -0.2, "HSEsol": -0.2}, "relaxation_volume_with_the_Fermi_level_at_the_conduction_band_Å3": {"HSE06": -7.8, "DD-r²SCAN": -7.4, "r²SCAN": -7.5, "HSEsol": -7.3}, "slopes_of_the_formation_energy": {"meV_per_%_of_biaxial_strain": {"(0 0 1)": {"HSE06": 1, "DD-r²SCAN": 0, "r²SCAN": -3, "HSEsol": -1}}, "meV_per_%_of_strain_under_uniaxial_stress": {"[1 0 0]": {"HSE06": -2, "DD-r²SCAN": -1, "r²SCAN": -5, "HSEsol": -3}}}}], "levels": [{"transition": "(+1/0)", "above_the_valence_band_eV": {"HSE06": 0.52, "DD-r²SCAN": 1.28, "HSEsol": 0.43}, "growth_of_its_distance_from_the_valence_band_meV_per_GPa": {"HSE06": -8, "DD-r²SCAN": -9, "HSEsol": -7}, "growth_of_its_distance_from_the_conduction_band_meV_per_GPa": {"HSE06": 54, "DD-r²SCAN": 53, "HSEsol": 52}}, {"transition": "(0/-1)", "above_the_valence_band_eV": {"HSE06": 0.84, "DD-r²SCAN": 1.6, "HSEsol": 0.75}, "growth_of_its_distance_from_the_valence_band_meV_per_GPa": {"HSE06": -5, "DD-r²SCAN": -6, "HSEsol": -5}, "growth_of_its_distance_from_the_conduction_band_meV_per_GPa": {"HSE06": 52, "DD-r²SCAN": 51, "HSEsol": 49}}], "agreement_of_the_methods": "Each of the defect's volumes and slopes has 3 to 4 methods. Of the 10 that aren't close to zero, they agree on every sign, and their range is a median 19% of the largest size. They agree on the order of the charges' volumes.", "series_in_HSE06": {"hydrostatic_pressure": {"volume_change_%": [-1.5, 0.0, 1.5], "pressure_GPa": [2.8, 0.0, -2.63], "band_gap_eV": [4.316, 4.19, 4.065], "charge_+1": {"change_in_formation_energy_meV": [27, 0, -33], "the_same_at_the_conduction_band_meV": [153, 0, -158], "mean_distance_from_Mg_to_its_6_nearest_O_Å": [2.056, 2.069, 2.082], "mean_distance_from_Al_to_its_6_nearest_O_Å": [1.916, 1.925, 1.935]}, "charge_0": {"change_in_formation_energy_meV": [6, 0, -11], "mean_distance_from_Al_to_its_6_nearest_O_Å": [1.916, 1.925, 1.935], "mean_distance_from_Mg_to_its_6_nearest_O_Å": [2.061, 2.074, 2.088]}, "charge_-1": {"change_in_formation_energy_meV": [-8, 0, 3], "mean_distance_from_Al_to_its_6_nearest_O_Å": [1.928, 1.938, 1.949], "mean_distance_from_Mg_to_its_6_nearest_O_Å": [2.065, 2.079, 2.092]}, "(+1/0)_above_the_valence_band_eV": [0.496, 0.517, 0.539], "(0/-1)_above_the_valence_band_eV": [0.822, 0.835, 0.849]}, "biaxial_strain_on_(0 0 1)": {"strain_%": [-2.0, -1.0, 0.0, 1.0, 2.0], "stress_GPa": [-7.17, -3.62, 0.0, 3.62, 7.17], "volume_change_per_unit_strain": 1.39, "band_gap_eV": [4.386, 4.293, 4.19, 4.038, 3.861], "rise_of_the_valence_top_beyond_its_mean_slope_meV": [-2, -1, 0, 41, 98], "charge_+1": {"change_in_formation_energy_meV": [25, 14, 0, 22, 52], "the_same_at_the_conduction_band_meV": [221, 117, 0, -131, -277], "mean_distance_from_Mg_to_its_6_nearest_O_Å": [2.043, 2.056, 2.069, 2.082, 2.096], "mean_distance_from_Al_to_its_6_nearest_O_Å": [1.91, 1.918, 1.925, 1.933, 1.941]}, "charge_0": {"change_in_formation_energy_meV": [7, 5, 0, -11, -29], "mean_distance_from_Al_to_its_6_nearest_O_Å": [1.91, 1.918, 1.925, 1.933, 1.942], "mean_distance_from_Mg_to_its_6_nearest_O_Å": [2.047, 2.061, 2.074, 2.089, 2.103]}, "charge_-1": {"change_in_formation_energy_meV": [-15, -4, 0, -44, -112], "mean_distance_from_Al_to_its_6_nearest_O_Å": [1.921, 1.93, 1.938, 1.948, 1.957], "mean_distance_from_Mg_to_its_6_nearest_O_Å": [2.052, 2.065, 2.079, 2.093, 2.108]}, "(+1/0)_above_the_valence_band_eV": [0.498, 0.508, 0.517, 0.484, 0.436], "(0/-1)_above_the_valence_band_eV": [0.814, 0.826, 0.835, 0.802, 0.752]}, "uniaxial_stress_along_[1 0 0]": {"strain_%": [-1.0, 0.0, 1.0], "stress_GPa": [-1.6, 0.0, 1.59], "volume_change_per_unit_strain": 0.39, "band_gap_eV": [4.221, 4.19, 4.157], "charge_+1": {"change_in_formation_energy_meV": [-4, 0, 7], "the_same_at_the_conduction_band_meV": [27, 0, -26], "mean_distance_from_Mg_to_its_6_nearest_O_Å": [2.067, 2.069, 2.07], "mean_distance_from_Al_to_its_6_nearest_O_Å": [1.924, 1.925, 1.927]}, "charge_0": {"change_in_formation_energy_meV": [0, 0, 0], "mean_distance_from_Al_to_its_6_nearest_O_Å": [1.924, 1.925, 1.927], "mean_distance_from_Mg_to_its_6_nearest_O_Å": [2.072, 2.074, 2.076]}, "charge_-1": {"change_in_formation_energy_meV": [2, 0, -4], "mean_distance_from_Al_to_its_6_nearest_O_Å": [1.936, 1.938, 1.941], "mean_distance_from_Mg_to_its_6_nearest_O_Å": [2.076, 2.079, 2.081]}, "(+1/0)_above_the_valence_band_eV": [0.521, 0.517, 0.51], "(0/-1)_above_the_valence_band_eV": [0.837, 0.835, 0.83]}}, "run_times": ["HSE06 relaxation and search for lower states of the perfect supercell, in the DFT code (170 atoms): 29 s on one H200.", "HSE06 relaxation and search for lower states, in the DFT code, 3 runs (170 atoms): 40 to 46 s each on one H100.", "HSE06 relaxations and searches for lower states under strain of the perfect supercell, in the DFT code, 2 runs (170 atoms): 53 to 57 s each on one H200.", "HSE06 relaxations and searches for lower states under strain of the perfect supercell, in the DFT code (170 atoms): 91 s on one H100.", "HSE06 relaxations and searches for lower states under strain, in the DFT code, 3 runs (170 atoms): 209 to 248 s each on one H100.", "DD-r²SCAN relaxation and search for lower states of the perfect supercell, in the DFT code (170 atoms): 42 s on one H200.", "DD-r²SCAN relaxation and search for lower states, in the DFT code, 3 runs (170 atoms): 43 to 59 s each on one H100.", "r²SCAN relaxation and search for lower states of the perfect supercell, in the DFT code (170 atoms): 139 s on 8 vCPUs (AMD EPYC).", "r²SCAN relaxation and search for lower states, in the DFT code, 3 runs (170 atoms): 241 to 954 s each on 8 vCPUs (AMD EPYC 9755).", "HSEsol relaxation and search for lower states of the perfect supercell, in the DFT code (170 atoms): 41 s on one H100.", "HSEsol relaxation and search for lower states, in the DFT code, 3 runs (170 atoms): 45 to 51 s each on one H100."]}